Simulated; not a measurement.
{"formula": "Rb2LiCmI6", "space_group": "Fm-3m", "property": "effective masses", "method": {"name": "r²SCAN+rVV10 without spin–orbit coupling or phonons, as the bare bands' conductivity masses, averaged over each edge's carriers at 300 K", "program": "The DFT code and BoltzTraP2 26.3.1", "known_error": "We have no test on magnets or on bands as narrow as its electrons', whose masses depend strongly on the functional, and whose real carriers often hop as small polarons."}, "notes": ["The distance to the next band is the least at one k-point, among the states within 0.1 eV of the edge.", "The masses are averaged over magnetic domains.", "Spin–orbit coupling splits a degenerate valence top, and in our tests on nine cubic crystals made the holes' density-of-states mass 1.8 times lighter.", "The moments are held in their order, which a real crystal may have lost at 300 K. Another order, even of nearly the same energy, can halve or double a heavy mass.", "Values are capped at 50 mₑ. A heavier mass is only rough, and the interpolation's noise can make it far too light.", "In reality an actinide's 5f bands are much changed by spin–orbit coupling and by correlation, which are left out, so the figures for any edge that is made of them are only a rough guide.", "The remaining notes are on the crystal's structure and ground state.", "Nearly all the compounds of Cm from which the hull is built are copies of like elements' compounds, so a missing competing phase is likelier than usual.", "The gap of a halide in r²SCAN+rVV10 is typically 25 to 35% too narrow, by our tests.", "With spin–orbit coupling a gap in r²SCAN+rVV10 is usually too narrow, so it needn't be nearer the real one than the gap without.", "r²SCAN+rVV10 can choose the wrong magnetic order, or give one to a crystal that really has none."], "caution": "The crystal's structure or ground state is in some doubt; see the notes after the results.", "values": {"electron_mass_mₑ": "over 50", "electron_density_of_states_mass_mₑ": 19, "effective_density_of_conduction_states_at_300_K_per_cm3": 2e+21, "distance_to_the_next_conduction_band_of_its_spin_eV": 0.09, "hole_mass_mₑ": 1.2, "hole_density_of_states_mass_mₑ": 5.0, "effective_density_of_valence_states_at_300_K_per_cm3": 2.8e+20, "distance_to_the_next_valence_band_of_its_spin_eV": 0.0}, "structure": {"cell": {"a": 11.891}, "sites": [["Rb", "8c", 0.25, 0.25, 0.25], ["Li", "4a", 0, 0, 0], ["Cm", "4b", 0.5, 0.5, 0.5], ["I", "24e", 0.2445, 0, 0]], "relaxed_in": "r²SCAN+rVV10", "starting_structure": "a guess, made by putting other elements into another crystal's structure, with its cell estimated from like compounds, by learned potentials and a fit to DFT's volumes"}, "ground_state": {"method": "r²SCAN+rVV10", "program": "dft", "energy_above_hull_meV_per_atom": 51, "magnetic_order": "antiferromagnetic", "kind_of_order_is_decided_in_this_method": false}, "notes_on_the_results": {"notes": ["Electrons: 950 mₑ in all directions. Their density-of-states mass, with all bands and valleys, is 18.7 mₑ. At the edge's own wavevector, the next band of its spin lies 0.12 eV higher. Among the states within 0.1 eV of the edge, that vertical distance falls to about 0.09 eV.", "Three bands of one spin meet at the valence top, to within 5 meV.", "The magnetic cell is twice as large as the crystal's primitive cell. That folds the bands, so the next band can be the same one, brought from another wavevector.", "The remaining notes are on the crystal's structure and ground state.", "The magnetic order is undecided, since the lowest states are too close to rank with confidence. The spins lie 8.4 Å or more apart and hardly couple, so they would be paramagnetic at all but the lowest temperatures.", "The ground state's band edges weren't searched for again with spin–orbit coupling, so its gap with that may be too wide."]}, "run_times": {"this_property": ["r²SCAN+rVV10 single point with band energies, 6 runs (20 atoms, 64 k-points, spin-polarised): from 57 s (bands at 15 k-points) to 12 min (bands at 320 k-points) on 16 vCPUs (Intel Xeon), summing to 35 min.", "BoltzTraP2, band interpolation and Boltzmann transport (20 atoms, 34 bands, 477 irreducible k-points): 10 s on 4 vCPUs (AMD EPYC).", "Together these used 9.3 vCPU-hours."]}}